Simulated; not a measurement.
{"material": "P4₂/nmc ZrO₂(001) on R-3m BaNiF₆(10-10)", "family": "junctions of semiconductors and insulators", "design": {"substrate": "BaNiF6", "film": "ZrO2 P4_2/nmc", "fit": 1}, "method": "One abrupt interface between two stoichiometric slabs in vacuum, at 0 K, with the film strained to the substrate. Indices are on the axes of each space group's standard setting. Each crystal was relaxed beforehand in r²SCAN+rVV10 in VASP. The learned potential PET-MAD ranked its faces and endings, and with D3 chose the arrangement, and but for magnetic metals and some other magnets set the film's thinning and inner displacements and each slab's far face, which DFT holds as they are. r²SCAN+rVV10 in our DFT code (PAW, 480 eV, dipole correction) relaxed up to 6 Å on each side of the interface, and the same atoms of each slab alone, for up to three pairs of endings. The values are those of the pair with the highest work of separation less the cost of its two cuts, which is the potential's less what the bare slabs gain in DFT. Band edges are those of the unstrained bulk crystals in HSE06, plus any spin–orbit shift from r²SCAN in VASP, lined up by the atoms' potentials in each slab's middle, and followed to the interface along any field there.", "check_against_measurements": {"summary": "The valence offsets were compared with published measurements on 103 pairs, whatever face was measured, and the conduction offsets on 40, many of them derived from measured gaps. They were 0.91 and 0.93 eV off (root mean square). Half of the valence offsets were within 0.38 eV, but 19 missed by over 1 eV, and the worst by 3.9 eV. Sorted afterwards, those with a face that is said to be made neutral by a partly filled plane, or with a warning of a field, did no better than predicting no change, and those with a gap of over 6 eV were about 1.2 eV off. The work and the dipole are unchecked. About a fifth of the library was added after this comparison: most of its magnets, ordered alloys and semimetals, every crystal of over 24 atoms, and those with Pr, Nd or a noble gas.", "properties": {"valence offset": {"bar": "missed, with a mean error in a change of 0.92 eV, against a bar of 0.35 and 1.76 for predicting no change", "least_change_taken_as_resolved": "0.95 eV"}, "conduction offset": {"bar": "missed, with a mean error in a change of 0.70 eV, against a bar of 0.35 and 1.42 for predicting no change", "least_change_taken_as_resolved": "0.95 eV"}}}, "warnings": ["Nothing tests how far the two crystals would react in time, or whether this interface could be grown. Other faces, endings or oxygen contents can give very different values."], "caution": "Some of these results are doubtful; see the notes after them.", "substrate": {"formula": "BaNiF6", "space_group": "R-3m", "lattice_lengths_A": [7.248, 7.248, 6.913], "face": "(10-10)", "cells_in_the_ending": 1, "outer_planes_before_relaxing": "F, F₂ at 0.7 Å, BaNi at 1.4 Å, F₃ at 2.1 Å (the cut goes through a plane of F₃, and leaves it partly filled, with F)", "on_the_relaxed_bare_face": "each element's outermost atom lies at a depth of 0.0 Å for F, 1.4 Å for Ni and 1.5 Å for Ba", "hse06_gap_eV": 3.98, "r2scan_rvv10_gap_without_spin_orbit_coupling_eV": 2.13, "spin_orbit_coupling_included": true, "bare_ionisation_energy_eV": 10.65, "bare_electron_affinity_eV": 6.67}, "film": {"formula": "ZrO2", "space_group": "P4_2/nmc", "lattice_lengths_A": [3.596, 3.596, 5.201], "face": "(001)", "cells_in_the_ending": 1, "outer_planes_before_relaxing": "O, Zr at 1.0 Å, O at 2.1 Å, O at 2.6 Å", "on_the_relaxed_bare_face": "each element's outermost atom lies at a depth of 0.0 Å for O and 0.9 Å for Zr", "note": "The lattice lengths are the unstrained crystal's, and the bare levels the strained film's.", "hse06_gap_eV": 5.69, "r2scan_rvv10_gap_without_spin_orbit_coupling_eV": 4.58, "spin_orbit_coupling_included": true, "bare_ionisation_energy_eV": 8.75, "bare_electron_affinity_eV": 3.06}, "fit": "4 cells of ZrO₂(001) on 1 of BaNiF₆(10-10), with [010] along [0001], in 50.1 Å² and 156 atoms; the film is strained by +0.8% and −3.9% in the plane and +0.9% along its normal", "values": {"valence_offset_eV": 2.14, "conduction_offset_eV": 3.86, "work_of_separation_J_per_m2": 0.6, "shortest_distance_across_A": 2.17, "interface_dipole_eV": 0.25, "alignment": "staggered (type II), with the lower conduction edge in BaNiF₆ and the higher valence edge in ZrO₂"}, "standard_errors": {}, "definitions": {"valence_offset_eV": "The film's valence edge less the substrate's.", "conduction_offset_eV": "The film's conduction edge less the substrate's.", "work_of_separation_J_per_m2": "The energy to part the interface into two relaxed slabs, with the film still strained.", "shortest_distance_across_A": "The shortest distance between an atom of the substrate and one of the film.", "interface_dipole_eV": "How far joining raises the film's levels against the substrate's, from where a common vacuum level puts them."}, "search": ["the learned potential PET-MAD, with D3's dispersion, relaxed 32 placings, and has a work of separation of 0.80 J/m² for this one", "BaNiF₆ ends, before relaxing and in one cell of its face, in F, F₂ at 0.7 Å, BaNi at 1.4 Å, F₃ at 2.1 Å (the cut goes through a plane of F₃, and leaves it partly filled, with F)", "ZrO₂ ends, before relaxing and in one cell of its face, in O, Zr at 1.0 Å, O at 2.1 Å, O at 2.6 Å"], "other_endings": [], "bonding": "shortest distance across 2.17 Å (Zr–F, the film's atom first); contacts within 1.17 times their covalent radii and 0.7 Å of both atoms' shortest: Zr–F 6.0 per nm² at 2.17–2.28 Å, O–Ba 4.0 per nm² at 2.68–2.69 Å", "structure": {"cell_A": [[6.913, 0.0, 0.0], [0.0, 7.248, 0.0], [0.0, 0.0, 51.84]], "symbols": "F F F Ba Ni F F F F F F Ba Ni F F F F F F Ba Ni F F F F F F Ba Ni F F F F F F Ba Ni F F F F F F Ba Ni F F F F F F Ba Ni F F F F F F Ba Ni F F F F F F Ba Ni F F F O Zr O O Zr O O Zr O O Zr O O Zr O O Zr O O Zr O O Zr O O Zr O O Zr O O Zr O O Zr O O Zr O O Zr O O Zr O O Zr O O Zr O O Zr O O Zr O O Zr O O Zr O O Zr O O Zr O O Zr O O Zr O O Zr O O Zr O O Zr O", "substrate_atoms": 72, "positions_from_the_learned_potential_A": [[4.55, 0.0, 6.73], [6.7, 1.22, 7.42], [6.72, 6.04, 7.42], [2.16, 0.0, 8.3], [5.65, 0.0, 8.12], [0.1, 3.63, 8.87], [4.6, 5.97, 8.83], [4.59, 1.27, 8.84], [2.23, 4.85, 9.49], [2.23, 2.41, 9.48], [6.69, 0.0, 9.59], [4.68, 3.63, 10.3], [1.19, 3.62, 10.25], [2.38, 7.25, 11.0], [0.16, 2.38, 11.0], [0.16, 4.86, 11.01], [4.5, 1.24, 11.7], [4.51, 6.01, 11.69], [2.29, 3.62, 11.67], [6.9, 0.0, 12.41], [3.45, 0.0, 12.42], [4.7, 3.62, 13.08], [2.4, 6.01, 13.14], [2.4, 1.24, 13.14], [6.82, 4.86, 13.8], [6.82, 2.39, 13.8], [4.52, 7.25, 13.85], [2.3, 3.62, 14.51], [5.76, 3.62, 14.51], [0.09, 7.25, 15.18], [4.7, 2.39, 15.23], [4.7, 4.86, 15.23], [2.21, 1.24, 15.89], [2.21, 6.01, 15.89], [6.82, 3.62, 15.94], [4.61, 7.25, 16.61], [1.15, 7.25, 16.61], [2.4, 3.62, 17.27], [0.09, 6.01, 17.32], [0.09, 1.24, 17.32], [4.52, 4.86, 17.98], [4.52, 2.39, 17.98], [2.21, 7.25, 18.04], [6.91, 3.62, 18.7], [3.46, 3.62, 18.7], [4.7, 7.25, 19.36], [2.4, 2.39, 19.41], [2.4, 4.86, 19.41], [6.82, 1.24, 20.08], [6.82, 6.01, 20.08], [4.52, 3.62, 20.13], [2.32, 0.01, 20.72], [5.77, 7.24, 20.79], [0.06, 3.62, 21.56], [4.71, 6.01, 21.55], [4.72, 1.22, 21.56], [2.13, 4.94, 22.31], [2.2, 2.42, 22.2], [6.87, 7.24, 22.21], [4.56, 3.63, 22.82], [1.14, 3.6, 22.99], [2.55, 0.33, 23.89], [0.15, 2.33, 23.72], [0.01, 4.77, 23.76], [4.75, 1.36, 24.61], [4.52, 6.08, 24.47], [2.23, 3.61, 24.37], [0.12, 7.1, 24.81], [3.65, 0.16, 25.28], [2.51, 6.2, 26.06], [2.86, 1.47, 26.27], [4.84, 7.2, 26.69], [3.66, 5.03, 45.11], [5.39, 5.02, 44.1], [5.39, 6.83, 43.17], [3.66, 5.02, 42.45], [3.65, 6.83, 41.49], [5.38, 6.84, 40.43], [3.65, 5.03, 39.86], [5.38, 5.03, 38.8], [5.38, 6.84, 37.78], [3.65, 5.03, 37.24], [3.65, 6.84, 36.21], [5.38, 6.84, 35.13], [3.65, 5.03, 34.64], [5.38, 5.03, 33.55], [5.46, 6.83, 32.57], [3.6, 5.13, 31.86], [3.62, 6.89, 30.61], [5.51, 7.1, 29.82], [3.58, 5.64, 28.78], [5.36, 4.76, 28.28], [6.68, 5.45, 26.97], [0.21, 5.03, 45.11], [1.94, 5.02, 44.1], [1.93, 6.83, 43.17], [0.2, 5.02, 42.45], [0.2, 6.83, 41.49], [1.93, 6.84, 40.43], [0.2, 5.03, 39.86], [1.93, 5.03, 38.8], [1.92, 6.84, 37.78], [0.2, 5.03, 37.24], [0.2, 6.84, 36.21], [1.93, 6.84, 35.13], [0.2, 5.03, 34.64], [1.93, 5.03, 33.55], [1.82, 6.85, 32.57], [0.19, 5.0, 32.09], [0.19, 6.77, 31.07], [1.76, 7.1, 29.81], [0.21, 5.1, 29.5], [1.5, 5.7, 28.0], [0.63, 0.58, 27.42], [3.66, 1.4, 45.11], [5.39, 1.4, 44.1], [5.39, 3.21, 43.17], [3.66, 1.4, 42.45], [3.65, 3.21, 41.49], [5.38, 3.22, 40.43], [3.65, 1.41, 39.86], [5.38, 1.4, 38.8], [5.38, 3.22, 37.78], [3.65, 1.4, 37.24], [3.65, 3.21, 36.21], [5.38, 3.22, 35.13], [3.65, 1.4, 34.64], [5.38, 1.4, 33.55], [5.32, 3.22, 32.62], [3.65, 1.31, 31.96], [3.66, 3.17, 31.1], [5.26, 3.64, 30.06], [3.69, 1.46, 29.18], [5.58, 1.35, 28.19], [5.12, 3.04, 27.33], [0.21, 1.4, 45.11], [1.94, 1.4, 44.1], [1.93, 3.21, 43.17], [0.2, 1.4, 42.45], [0.2, 3.21, 41.49], [1.93, 3.22, 40.43], [0.2, 1.41, 39.86], [1.93, 1.4, 38.8], [1.92, 3.22, 37.78], [0.2, 1.4, 37.24], [0.2, 3.21, 36.21], [1.93, 3.22, 35.13], [0.2, 1.4, 34.64], [1.93, 1.4, 33.55], [1.96, 3.21, 32.6], [0.17, 1.46, 31.94], [0.23, 3.28, 30.94], [2.04, 3.29, 30.02], [0.12, 2.11, 29.25], [1.93, 2.04, 28.22], [1.87, 3.8, 27.42]], "relaxed_positions_A": [[4.55, 0.0, 6.73], [6.7, 1.22, 7.42], [6.72, 6.04, 7.42], [2.16, 0.0, 8.3], [5.65, 0.0, 8.12], [0.1, 3.63, 8.87], [4.6, 5.97, 8.83], [4.59, 1.27, 8.84], [2.23, 4.85, 9.49], [2.23, 2.41, 9.48], [6.69, 0.0, 9.59], [4.68, 3.63, 10.3], [1.19, 3.62, 10.25], [2.38, 7.25, 11.0], [0.16, 2.38, 11.0], [0.16, 4.86, 11.01], [4.5, 1.24, 11.7], [4.51, 6.01, 11.69], [2.29, 3.62, 11.67], [6.9, 0.0, 12.41], [3.45, 0.0, 12.42], [4.7, 3.62, 13.08], [2.4, 6.01, 13.14], [2.4, 1.24, 13.14], [6.82, 4.86, 13.8], [6.82, 2.39, 13.8], [4.52, 7.25, 13.85], [2.3, 3.62, 14.51], [5.76, 3.62, 14.51], [0.09, 7.25, 15.18], [4.7, 2.39, 15.23], [4.7, 4.86, 15.23], [2.21, 1.24, 15.89], [2.21, 6.01, 15.89], [6.82, 3.62, 15.94], [4.61, 7.25, 16.61], [1.15, 7.25, 16.61], [2.4, 3.62, 17.27], [0.09, 6.01, 17.32], [0.09, 1.24, 17.32], [4.52, 4.86, 17.98], [4.52, 2.39, 17.98], [2.21, 7.25, 18.04], [6.91, 3.62, 18.7], [3.46, 3.62, 18.7], [4.7, 7.25, 19.36], [2.4, 2.39, 19.41], [2.4, 4.86, 19.41], [6.82, 1.24, 20.08], [6.82, 6.01, 20.08], [4.52, 3.62, 20.13], [2.33, 0.01, 20.81], [5.77, 7.24, 20.78], [0.06, 3.66, 21.5], [4.72, 6.01, 21.52], [4.73, 1.22, 21.54], [2.17, 4.94, 22.27], [2.22, 2.45, 22.1], [6.86, 7.22, 22.18], [4.59, 3.61, 22.93], [1.16, 3.61, 22.91], [2.55, 0.31, 23.78], [0.13, 2.33, 23.58], [0.06, 4.76, 23.71], [4.8, 1.33, 24.59], [4.55, 6.05, 24.39], [2.22, 3.56, 24.31], [0.17, 7.13, 24.79], [3.66, 0.11, 25.23], [2.52, 6.14, 25.96], [2.88, 1.41, 26.23], [4.86, 7.09, 26.7], [3.64, 5.07, 45.0], [5.37, 5.06, 43.99], [5.37, 6.88, 43.06], [3.64, 5.06, 42.34], [3.63, 6.87, 41.38], [5.36, 6.88, 40.32], [3.63, 5.07, 39.76], [5.36, 5.07, 38.7], [5.36, 6.88, 37.67], [3.63, 5.07, 37.14], [3.63, 6.88, 36.11], [5.36, 6.88, 35.02], [3.63, 5.07, 34.53], [5.36, 5.07, 33.45], [5.39, 6.87, 32.41], [3.57, 5.14, 31.74], [3.61, 6.91, 30.61], [5.47, 7.03, 29.67], [3.53, 5.62, 28.71], [5.37, 4.86, 28.2], [6.74, 5.41, 26.82], [0.18, 5.07, 45.0], [1.91, 5.06, 43.99], [1.91, 6.88, 43.06], [0.18, 5.06, 42.34], [0.17, 6.87, 41.38], [1.9, 6.88, 40.32], [0.17, 5.07, 39.76], [1.9, 5.07, 38.7], [1.9, 6.88, 37.67], [0.17, 5.07, 37.14], [0.17, 6.88, 36.11], [1.9, 6.88, 35.02], [0.18, 5.07, 34.53], [1.9, 5.07, 33.45], [1.85, 6.89, 32.42], [0.18, 5.07, 31.97], [0.17, 6.83, 30.95], [1.78, 7.19, 29.72], [0.24, 5.14, 29.38], [1.55, 5.72, 27.96], [0.61, 0.56, 27.36], [3.64, 1.44, 45.0], [5.37, 1.44, 43.99], [5.37, 3.25, 43.06], [3.64, 1.44, 42.34], [3.63, 3.25, 41.38], [5.36, 3.26, 40.32], [3.63, 1.45, 39.76], [5.36, 1.45, 38.7], [5.36, 3.26, 37.67], [3.63, 1.44, 37.14], [3.63, 3.26, 36.11], [5.36, 3.26, 35.02], [3.63, 1.44, 34.53], [5.36, 1.45, 33.45], [5.31, 3.26, 32.47], [3.64, 1.37, 31.85], [3.63, 3.2, 30.97], [5.24, 3.72, 29.94], [3.72, 1.53, 29.09], [5.53, 1.37, 28.09], [5.17, 3.11, 27.26], [0.18, 1.44, 45.0], [1.91, 1.44, 43.99], [1.91, 3.25, 43.06], [0.18, 1.44, 42.34], [0.17, 3.25, 41.38], [1.9, 3.26, 40.32], [0.17, 1.45, 39.76], [1.9, 1.45, 38.7], [1.9, 3.26, 37.67], [0.17, 1.44, 37.14], [0.17, 3.26, 36.11], [1.9, 3.26, 35.02], [0.18, 1.44, 34.53], [1.9, 1.45, 33.45], [1.93, 3.26, 32.47], [0.15, 1.49, 31.85], [0.18, 3.32, 30.87], [1.99, 3.3, 29.91], [0.07, 2.06, 29.22], [1.89, 2.02, 28.19], [1.82, 3.78, 27.34]], "largest_force_eV_per_A": 0.048}, "notes_on_the_results": {"warnings": ["BaNiF₆'s bare levels, and so the dipole, are those of its partly filled plane, and may be far from a real surface's. So may the line-up, where the crystals hardly bond.", "In the slab of ZrO₂, the elements' potentials have shifted from the bulk's by amounts that differ by 0.26 eV, and their mean places its edges.", "The joined cell has next to no gap in r²SCAN, so the offsets depend on how the states there are filled.", "The joined cell has rearranged, moving an atom of O in ZrO₂ by 2.0 Å, and another search could end elsewhere."]}, "run_times": ["structure search with the learned potential PET-MAD and D3 (156 atoms): 758 s on 16 vCPUs (AMD EPYC).", "r²SCAN+rVV10 potentials and edges of a bulk crystal in our DFT code, 2 runs (6 to 8 atoms): 4 to 6 s each on 16 vCPUs (AMD EPYC).", "HSE06 band edges of a bulk crystal in our DFT code, 2 runs (6 to 8 atoms): 6 to 9 s each on 16 vCPUs (AMD EPYC).", "r²SCAN+rVV10 relaxation of a slab in our DFT code, 3 runs (72 to 156 atoms): 35 to 759 s each on 16 vCPUs (AMD EPYC, Intel Xeon).", "r²SCAN+rVV10 single point of a slab in our DFT code, 3 runs (72 to 156 atoms): 62 to 182 s each on 16 vCPUs (AMD EPYC, Intel Xeon)."]}